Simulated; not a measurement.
{"reaction": "Al(CH3CH(CH3)O)(CH3)2 + SiH(NH2)3 → AlH(CH3CH(CH3)O)(CH3) + Si(CH3)(NH2)3", "site": "SiH(NH2)3 stands for a hydride on nitride. The surface is silicon nitride.", "what": "Exchange. It breaks Al–C and Si–H, and makes Al–H and Si–C.", "abbreviations": {"CH3CH(CH3)O": "isopropoxide"}, "about": "In area-selective deposition, unwanted growth often starts at a few sites or flaws of the surface that should stay bare. This is one first reaction at such a site, of a precursor, a fragment of one, an inhibitor, a co-reactant or a by-product. The second reactant is a small molecule that stands for one site of a surface, and its other groups only cap the bonds that would go on into the solid. It's free in the gas, so it lacks the solid's stiffness, crowding and neighbouring sites, and a cap that bends round and binds can set a value or a trend. Each molecule is taken as a monomer, though some dimerise, as many of Al's do. The entropies and rates are those of two free molecules, so they don't give a chance of sticking to a surface. The reaction was listed by rule, so the same pair may react faster in another way, and its molecules may never have been made. A complex may be held by a cap, and needn't be the lowest. Formulas show which atoms were joined at the start, and no multiple bonds.", "method": {"program": "PySCF 2.15.1, in Gaussian basis sets with density fitting. Elements beyond Kr have scalar-relativistic core potentials, and lighter ones no relativity.", "search": "The learned potential OrbMol-v2 searched each molecule's shapes, conformers and spins. It sought the path from random guesses with the bonds half made, and by drawing the free molecules together, and followed each saddle down on both sides. Isomers of one complex are taken to interconvert freely.", "structures": "The lowest few forms of each molecule and the lowest path's saddles were relaxed in ωB97X-D3(BJ), in def2-TZVP with def2-SVP on C and H. So were that path's intermediates, and the reactants' complex and the deepest one where the potential binds them by over 34 kJ/mol, in one whole spin. That functional also gave the harmonic vibrations (by finite differences), the dipoles, the Mayer bond orders and the Hirshfeld charges, whose free atoms are spherical, spin-restricted Hartree–Fock ones.", "energies": "Single points on those structures in def2-TZVPD, with no counterpoise correction. ωB97M-V is the main method, and each molecule has the spin that is lowest in it. Open shells are unrestricted, and so is a singlet saddle, pair's complex or molecule with a partly filled d shell, where ωB97X-D3(BJ) finds that lower. Those states were tested for stability only in that functional, from which the others start. The d⁰ molecules of Cr, Ru and Os were tested too, unless a doubt says otherwise, but are taken as open shells only where all four functionals prefer that by 8 kJ/mol or more, since exact exchange favours it. Other singlet molecules are restricted and untested. r²SCAN has no exact exchange, and usually puts barriers too low. Spin–orbit coupling is left out, but for the levels of free O, OH and halogen atoms, which are from separate first-order PBE0 runs in our DFT code.", "CCSD(T)": "On restricted Hartree–Fock orbitals with a frozen core, in def2-TZVPP, plus MP2's change on going to def2-QZVPP. It isn't extrapolated to a complete basis. Transition metals' outer s and p shells, and the d shells of Ga to Br and In to I, are correlated in these valence bases with no counterpoise correction, which overbinds their saddles and complexes (by up to 26 kJ/mol, or 39%, in a few tests in MP2).", "thermal_terms": "Ideal gases at 1 bar, of rigid rotors with unscaled harmonic vibrations, each in one conformer. The entropy of modes under about 100 cm⁻¹ is damped by Grimme's formula. All the methods share these terms.", "rates": "Transition-state theory from the free reactants over each saddle, with Eckart's tunnelling. That is in series with their meeting, as hard spheres 5 Å across, and with the products' parting, by detailed balance with such a meeting (or for a single product, with its falling apart at kT/h). They're forward rates, in the limit of high pressure, with any complex in a steady state. An error of 10 kJ/mol changes one eightfold at 300 °C. The shared entropies' error can be tenfold too, and isn't in the spread."}, "known_errors": ["Against measurements on small molecules, ωB97M-V missed three of our five marks. Its reaction enthalpies are off by 7 kJ/mol on average (8%) in 27 cases with no transition metal, which passed, and by 20 (24%) in 14 with one, which missed. Its 16 rates of abstraction are off threefold on average, which passed. Its 12 other rates are off twentyfold, and their changes between like cases by 106%, which missed. The worst are its only two of transition metals: Ti(NMe2)4 with NH3 is ten million times too slow, for no known reason, and Fe(CO)4 with H2, which changes spin, 20,000 times too fast. Its 20 activation energies are off by 7 kJ/mol (42%), which missed. In that order CCSD(T), which lacks that Ti case, is off by 6%, 16%, elevenfold, eightfold and 21%. Four more cases have no calculated rate. Nearly all the rates are of silanes and germanes, and none is of Mo, W, Ru, Rh or Ir, nor of an exchange between centres, a silylation, an addition to an oxo or a transfer of O.", "In 47 random cases with a rate, most of them small, a separate search from other random starts gave one over ten times higher in 1 (2%), by 300,000 times, and over ten times lower in 2.", "DFT refines only the potential's lowest saddle for a stage, unless that fails. ", "No site's model was checked against a measurement on a surface. So a small difference between two sites may be chance."], "molecules": {"Al(CH3CH(CH3)O)(CH3)2": {"spin": "singlet", "reacting_bonds": ["Al–C 1.95 Å, order 1.08"], "charges_e": ["Al +0.61"], "dipole_D": 0.99, "symmetry_number": 1}, "SiH(NH2)3": {"spin": "singlet", "reacting_bonds": ["Si–H 1.49 Å, order 0.95"], "charges_e": ["Si +0.42"], "dipole_D": 1.11, "symmetry_number": 1}, "AlH(CH3CH(CH3)O)(CH3)": {"spin": "singlet", "reacting_bonds": ["Al–H 1.59 Å, order 0.96"], "charges_e": ["Al +0.58"], "dipole_D": 0.26, "symmetry_number": 1}, "Si(CH3)(NH2)3": {"spin": "singlet", "reacting_bonds": ["Si–C 1.87 Å, order 1.12"], "charges_e": ["Si +0.45"], "dipole_D": 0.77, "symmetry_number": 1}}, "reaction_enthalpy_at_298_K_kJ_mol": {"ωB97M-V": -4.1, "PW6B95-D3(BJ)": -2.2, "PBE0-D3(BJ)": -3.7, "r²SCAN-D4": -2.8, "CCSD(T)": -3.3, "range": "1.9 kJ/mol, of values near zero", "signs": "agree"}, "of_which_zero_point_kJ_mol": -1.5, "reaction_entropy_at_298_K_J_mol_K": -16.2, "ωB97M-V_reaction_free_energy_at_1_bar_kJ_mol": {"100 °C": 1.6, "200 °C": 2.7, "300 °C": 3.7, "400 °C": 4.6}, "paths": [{"whole_spin": "singlet", "tries": 224, "path": "The lowest found. A lower one may exist.", "stages": [{"saddle_between": "the reactants' complex and the products' complex, by descents in DFT", "imaginary_mode_cm-1": "117i", "enthalpy_over_the_free_reactants_at_298_K_kJ_mol": {"ωB97M-V": 37.7, "PW6B95-D3(BJ)": 26.4, "PBE0-D3(BJ)": 27.1, "r²SCAN-D4": 31.3, "range": "11.3 kJ/mol, 37% of their mean size", "signs": "agree"}, "of_which_zero_point_kJ_mol": 14.1, "entropy_at_298_K_J_mol_K": -236.8, "parting": ["Al–C 2.36 Å, order 0.31", "Si–H 1.61 Å, order 0.69"], "forming": ["Al–H 2.15 Å, order 0.22", "Si–C 1.97 Å, order 0.93"], "other_bonds_between_the_two": ["Al–Si 2.55 Å, order 0.26", "Al–N 1.94 Å, order 0.72"], "charge_on_the_first_reactants_atoms_e": 0.03, "structure_Å": "Al 0.00 0.00 0.00; C 0.77 -0.64 1.66; H 0.52 0.03 2.51; H 0.40 -1.65 1.91; H 1.87 -0.68 1.61; C 1.39 0.59 -1.81; H 0.95 0.15 -2.72; H 2.33 1.09 -2.09; H 1.77 -0.23 -1.18; C -1.20 -2.15 -3.07; H -0.14 -2.04 -3.32; H -1.35 -3.15 -2.64; H -1.79 -2.08 -3.99; C -1.62 -1.09 -2.05; H -1.47 -0.09 -2.52; C -3.10 -1.21 -1.69; H -3.39 -0.44 -0.96; H -3.75 -1.11 -2.57; H -3.29 -2.19 -1.22; O -0.83 -1.21 -0.89; N -0.23 2.61 -2.64; H -0.50 3.56 -2.85; H 0.09 2.16 -3.49; Si 0.57 2.23 -1.10; H 1.19 1.76 0.31; N -0.98 1.65 -0.24; H -1.14 2.14 0.63; H -1.82 1.65 -0.81; N 1.30 3.76 -0.83; H 1.83 3.96 0.00; H 1.34 4.49 -1.52"}], "lowest_complexes_found": [{"what": "the products' complex", "enthalpy_over_the_free_reactants_at_298_K_kJ_mol": {"ωB97M-V": -124.4, "PW6B95-D3(BJ)": -121.4, "PBE0-D3(BJ)": -127.0, "r²SCAN-D4": -126.3, "range": "5.6 kJ/mol, 4% of their mean size", "signs": "agree"}, "entropy_at_298_K_J_mol_K": -208.6, "parting": ["Al–C 3.62 Å, order 0.00", "Si–H 3.90 Å, order 0.00"], "forming": ["Al–H 1.61 Å, order 0.98", "Si–C 1.85 Å, order 1.18"], "other_bonds_between_the_two": ["Al–N 2.02 Å, order 0.56"], "charge_on_the_first_reactants_atoms_e": -0.14}, {"what": "the reactants' complex", "enthalpy_over_the_free_reactants_at_298_K_kJ_mol": {"ωB97M-V": -109.8, "PW6B95-D3(BJ)": -108.2, "PBE0-D3(BJ)": -111.3, "r²SCAN-D4": -111.4, "range": "3.2 kJ/mol, 3% of their mean size", "signs": "agree"}, "entropy_at_298_K_J_mol_K": -201.4, "parting": ["Al–C 1.97 Å, order 1.11", "Si–H 1.48 Å, order 0.97"], "forming": ["Al–H 3.27 Å, order 0.00", "Si–C 4.12 Å, order 0.00"], "other_bonds_between_the_two": ["Al–N 2.03 Å, order 0.55"], "charge_on_the_first_reactants_atoms_e": -0.25}]}], "rates": {"°C": [100, 200, 300, 400], "log10_rate_constant_cm3_per_molecule_and_s": {"ωB97M-V": [-24.1, -22.8, -21.9, -21.3], "PW6B95-D3(BJ)": [-22.5, -21.5, -20.9, -20.4], "PBE0-D3(BJ)": [-22.6, -21.6, -20.9, -20.4], "r²SCAN-D4": [-23.2, -22.1, -21.3, -20.8], "range": [1.6, 1.3, 1.0, 0.9]}, "ωB97M-V_log10_chance_per_collision": [-14.6, -13.3, -12.5, -11.9], "ωB97M-V_limited_at_300_°C_by": "a saddle", "ωB97M-V_tunnelling_factor_at_the_highest_saddle": [1.0, 1.0, 1.0, 1.0]}, "doubts": ["Some of these results are doubtful; see the notes after them."], "notes_on_the_results": {"doubts": ["The pair has a bound form at -124 kJ/mol in ωB97M-V, far under both the free reactants and the products. Unless only a cap holds that, the molecule may stay on the site instead, or react in another way.", "The highest saddle is also held by another of the model's groups (Al–N 1.94 Å, order 0.72). Unless that is a neighbouring group of the site itself, a surface may not offer it, so the saddle may lie too low."]}, "run_times": ["search over shapes, conformers and spins, with the learned potential OrbMol-v2, 4 runs (11 to 20 atoms): 30 to 70 s each on 4 vCPUs (AMD EPYC).", "ωB97X-D3(BJ) relaxations and vibrations, and single points in four functionals, in PySCF, 4 runs (11 to 20 atoms): 147 to 726 s each on 8 vCPUs (AMD EPYC).", "search for a reaction's path, with the learned potential OrbMol-v2, 2 runs (31 atoms): 1,599 to 1,868 s each on 16 vCPUs (AMD EPYC).", "ωB97X-D3(BJ) saddle search and vibrations, and single points in four functionals, in PySCF (31 atoms): 6,123 s on 16 vCPUs (AMD EPYC).", "ωB97X-D3(BJ) relaxation of a complex, its vibrations, and single points in four functionals, in PySCF, 2 runs (31 atoms): 2,395 to 3,286 s each on 16 vCPUs (AMD EPYC).", "CCSD(T) in a triple-zeta basis, and MP2 in that and a quadruple-zeta one, in PySCF, 2 runs (17 to 20 atoms): 1,003 to 2,099 s each on 16 vCPUs (AMD EPYC, Intel Xeon).", "CCSD(T) in a triple-zeta basis, and MP2 in that and a quadruple-zeta one, in PySCF, 2 runs (11 to 14 atoms): 273 to 524 s each on 8 vCPUs (AMD EPYC)."]}